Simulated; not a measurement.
{"material": "amorphous Ge₂₆Si₆S₃₇.₄Se₃₀.₆", "family": "chalcogenide glasses", "design": {"Ge": 26, "As": 0, "Sb": 0, "Si": 6, "Ga": 0, "chalcogens": {"S": 55, "Se": 45}}, "nominal_atomic_percent": {"Ge": 26, "Si": 6, "S": 37.4, "Se": 30.6}, "method": "One small cell of this glass, which a learned potential quenched from the melt. r²SCAN-D3 in the DFT code relaxed the atoms without spin, in a cell whose volume the potential had set, and HSE06 was run on the result. A gap lies between a cell's highest filled and lowest empty levels at Γ. The gap without tail states leaves about four orbitals per hundred atoms out of each band. The formation energy is from the elements' crystals, with no correction. The quench is many orders of magnitude faster than any real melt's, and the glass has no hydrogen or pores, so a deposited film may be denser or lighter. This composition may crystallise or unmix when it is really melted. In tests r²SCAN-D3 lowered the potential's resting cells by 20 to 75 meV/atom, so the potential's structures are approximate.", "check_against_measurements": "None of these values has been checked against measurements.", "atoms_in_the_cell": {"Ge": 21, "S": 30, "Se": 24, "Si": 4}, "shows_crystalline_order": false, "formation_energy_ev_per_atom": -0.246, "r2scan_gap_ev": 0.137, "r2scan_gap_without_tail_states_ev": 1.373, "hse06_gap_ev": 0.43, "hse06_gap_without_tail_states_ev": 1.889, "relaxation": {"converged": true, "steps": 14, "energy_change_ev": -1.513, "largest_force_left_ev_per_angstrom": 0.037}, "structure_from_the_learned_potential": {"cubic_cell_side_angstrom": 13.606, "positions_angstrom": {"Ge": [[0.44, 5.833, 5.765], [11.998, 9.5, 10.371], [11.966, 3.407, 4.918], [6.645, 6.638, 1.767], [3.139, 0.044, 11.387], [11.335, 0.517, 4.35], [4.96, 11.562, 9.234], [7.239, 3.264, 10.983], [2.757, 4.003, 11.032], [10.957, 9.532, 0.327], [11.296, 9.276, 7.101], [4.676, 12.086, 5.783], [5.726, 1.014, 3.884], [5.046, 5.565, 9.648], [8.424, 2.134, 13.33], [13.321, 4.828, 12.954], [1.776, 10.21, 11.801], [8.448, 2.077, 3.164], [0.411, 4.44, 2.531], [2.833, 12.266, 3.265], [4.368, 8.534, 12.107]], "S": [[6.575, 3.098, 3.748], [6.258, 8.933, 1.273], [11.36, 0.07, 2.177], [5.54, 10.685, 7.267], [12.905, 10.63, 0.611], [6.322, 1.416, 10.093], [7.209, 5.05, 9.682], [8.079, 13.533, 13.01], [11.411, 8.099, 5.176], [2.888, 9.364, 13.557], [1.066, 5.776, 0.869], [12.938, 10.569, 2.689], [5.618, 0.484, 6.056], [10.696, 12.088, 5.015], [4.831, 12.81, 12.611], [4.987, 7.312, 8.236], [12.55, 11.426, 9.344], [9.589, 2.891, 1.456], [3.843, 3.764, 9.089], [6.957, 11.752, 10.239], [3.491, 7.886, 5.08], [11.452, 7.912, 8.879], [1.693, 4.613, 4.346], [4.696, 4.955, 5.738], [6.823, 7.192, 4.057], [11.881, 4.716, 3.106], [9.885, 2.169, 5.024], [0.611, 2.37, 1.68], [0.157, 8.671, 11.469], [12.263, 4.776, 6.634]], "Se": [[13.321, 1.477, 5.099], [5.032, 11.175, 3.646], [0.569, 4.845, 10.736], [12.836, 2.557, 13.587], [6.417, 3.379, 13.208], [6.615, 8.998, 12.728], [1.15, 12.47, 11.993], [2.357, 12.361, 5.734], [1.693, 6.205, 7.744], [3.516, 13.442, 9.057], [9.339, 10.413, 7.042], [4.213, 6.026, 11.881], [13.235, 10.68, 7.385], [9.455, 10.551, 1.888], [3.655, 1.021, 2.788], [4.301, 5.874, 2.121], [9.519, 2.865, 11.388], [3.495, 9.712, 10.096], [7.618, 13.497, 2.915], [11.291, 6.079, 12.679], [10.09, 9.853, 11.758], [13.569, 7.969, 4.799], [2.934, 2.171, 12.492], [11.233, 7.289, 1.082]], "Si": [[3.69, 6.554, 6.719], [4.867, 6.479, 4.221], [6.554, 13.432, 11.506], [11.118, 11.695, 2.945]]}}, "structure_relaxed_by_dft": {"cubic_cell_side_angstrom": 13.606, "positions_angstrom": {"Ge": [[0.277, 5.884, 5.744], [12.414, 9.398, 10.512], [11.902, 3.404, 4.927], [6.845, 6.311, 1.698], [3.127, 0.175, 11.523], [11.398, 0.438, 4.315], [4.802, 11.65, 9.178], [7.275, 3.227, 10.887], [2.596, 4.154, 10.956], [11.192, 9.409, 0.449], [11.3, 9.188, 7.484], [4.388, 12.227, 5.606], [5.555, 1.168, 3.9], [5.032, 5.507, 9.548], [8.401, 2.06, 13.258], [13.185, 5.073, 12.854], [1.939, 10.334, 12.08], [8.34, 1.954, 3.099], [0.224, 4.507, 2.498], [2.969, 12.3, 2.82], [4.474, 8.589, 11.945]], "S": [[6.63, 3.167, 3.747], [6.523, 8.626, 0.954], [11.288, 13.567, 2.146], [5.139, 10.775, 7.209], [13.251, 10.159, 1.075], [6.51, 1.375, 9.897], [7.176, 4.979, 9.531], [8.188, 13.443, 12.838], [11.09, 8.039, 5.538], [3.337, 9.474, 0.022], [0.714, 6.018, 0.918], [13.025, 10.627, 3.078], [5.264, 0.646, 6.053], [10.765, 12.072, 5.079], [4.894, 13.137, 12.686], [4.899, 7.342, 8.318], [13.108, 11.192, 9.358], [9.536, 2.773, 1.414], [3.737, 3.756, 9.079], [6.79, 11.727, 10.168], [3.739, 8.06, 5.067], [11.942, 7.709, 9.186], [1.518, 4.648, 4.296], [4.709, 5.027, 5.725], [7.009, 7.132, 3.923], [11.686, 4.67, 3.119], [9.937, 2.101, 4.961], [0.518, 2.519, 1.521], [0.425, 8.718, 11.959], [12.214, 4.671, 6.701]], "Se": [[13.346, 1.524, 5.033], [5.194, 11.308, 3.605], [0.529, 5.212, 10.653], [12.633, 2.851, 13.536], [6.352, 3.255, 13.066], [6.807, 8.564, 12.42], [1.278, 12.562, 12.455], [2.11, 12.242, 5.217], [1.67, 6.372, 7.596], [3.29, 13.461, 9.168], [9.435, 10.242, 8.064], [4.221, 5.919, 11.801], [13.452, 10.314, 7.352], [9.608, 10.338, 1.969], [3.674, 1.144, 2.584], [4.379, 5.847, 2.124], [9.564, 2.931, 11.389], [3.292, 9.794, 10.1], [7.402, 13.41, 3.114], [11.176, 6.255, 12.355], [10.608, 10.161, 11.886], [13.122, 7.895, 4.725], [2.598, 2.323, 12.446], [10.637, 7.115, 0.837]], "Si": [[3.703, 6.648, 6.622], [5.017, 6.535, 4.15], [6.586, 13.475, 11.415], [11.143, 11.61, 3.018]]}}, "run_times": ["a learned potential's quench at 0.5 K/ps in LAMMPS, 4 melts to a run, 4 runs (399 to 401 atoms): 4,476 to 5,043 s each on 4 vCPUs (Intel Xeon).", "a learned potential's quench of 6 small cells in LAMMPS (81 atoms): 229 s on 4 vCPUs (AMD EPYC).", "r²SCAN-D3 relaxation, 6 runs (79 to 82 atoms): 95 to 270 s each on 16 vCPUs (AMD EPYC).", "r²SCAN-D3 single point, 6 runs (79 to 82 atoms): 13 to 20 s each on 16 vCPUs (AMD EPYC).", "HSE06 single point, 6 runs (79 to 82 atoms): 21 to 45 s each on 16 vCPUs (AMD EPYC)."]}